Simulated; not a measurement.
{"series": "Adsorption of ammonia and the methylamines on amorphous SiO₂ with 4.1 F per nm²", "what_changes": "the number of methyl groups", "about": "These values are gathered from the members' own records, and the series may have further members that aren't given here. A pair of members is compared in the methods that have both. The methods disagree on it if two put it in opposite orders, each by more than any stated margin, and it's otherwise too close to tell if one is within that margin. Signs are counted likewise. A percentage is null where the mean size is within the margin. Agreement between methods doesn't show that they're right.", "quantities": [{"quantity": "adsorption energy, in eV", "methods_and_checks": ["Plane-wave PAW DFT, with one adsorbate in a periodic slab's cell. A learned potential proposed the poses, r²SCAN+rVV10 relaxed the best, and the other functionals took its lowest structure, which they relaxed again on metals and left as it was elsewhere, so another form may be lower in them. Each value is for the lowest structure found in which the adsorbate stays whole, counted from the clean slab and the free adsorbate, and is negative for binding. A member that reacted in every start, or in effect in its lowest structure, is missing. Reactions weren't searched for and no barrier was calculated, so a member with no remark on a lower product may be only metastable too. Members can also differ in their cell, as each one's coverage shows, and unlike surfaces in their slab's thickness and in how fully they're ended."], "members": [{"member": "NH3", "note": "0.7 per nm²; N bonded to the surface's Si at 2.03 Å, hydrogen-bonded; counted from a metastable form of the clean slab; its class is unchecked against measurements", "r²SCAN+rVV10": -0.6, "rev-vdW-DF2": -0.55, "RPBE-D3": -0.45, "HSE06-D3": -0.58, "ωB97M-V": -0.57}, {"member": "HNMe2", "note": "0.7 per nm²; N bonded to the surface's Si at 2.06 Å; counted from a metastable form of the clean slab; its class is unchecked against measurements", "r²SCAN+rVV10": -0.77, "rev-vdW-DF2": -0.71, "RPBE-D3": -0.6, "HSE06-D3": -0.73, "ωB97M-V": -0.78}, {"member": "NMe3", "note": "0.7 per nm²; N bonded to the surface's Si at 2.16 Å; counted from a metastable form of the clean slab; its class is unchecked against measurements", "r²SCAN+rVV10": -0.64, "rev-vdW-DF2": -0.53, "RPBE-D3": -0.42, "HSE06-D3": -0.54, "ωB97M-V": -0.66}], "agreement": {"margin": 0.05, "all methods": {"on_each_member's_sign": {"agree": 3, "disagree": 0}, "on_each_pair's_order": {"agree": 2, "disagree": 0, "too_close_to_tell": 1}}, "rev-vdW-DF2 against r²SCAN+rVV10": {"on_each_member's_sign": {"agree": 3, "disagree": 0}, "on_each_pair's_order": {"agree": 2, "disagree": 0, "too_close_to_tell": 1}, "mean_difference": 0.0733, "mean_absolute_difference_as_percent_of_the_mean_size": 10.9, "mean_absolute_difference_in_changes_between_members_as_percent_of_their_mean_size": 35.3}, "RPBE-D3 against r²SCAN+rVV10": {"on_each_member's_sign": {"agree": 3, "disagree": 0}, "on_each_pair's_order": {"agree": 2, "disagree": 0, "too_close_to_tell": 1}, "mean_difference": 0.18, "mean_absolute_difference_as_percent_of_the_mean_size": 26.9, "mean_absolute_difference_in_changes_between_members_as_percent_of_their_mean_size": 41.2}, "HSE06-D3 against r²SCAN+rVV10": {"on_each_member's_sign": {"agree": 3, "disagree": 0}, "on_each_pair's_order": {"agree": 2, "disagree": 0, "too_close_to_tell": 1}, "mean_difference": 0.0533, "mean_absolute_difference_as_percent_of_the_mean_size": 8.0, "mean_absolute_difference_in_changes_between_members_as_percent_of_their_mean_size": 47.1}, "ωB97M-V against r²SCAN+rVV10": {"on_each_member's_sign": {"agree": 3, "disagree": 0}, "on_each_pair's_order": {"agree": 2, "disagree": 0, "too_close_to_tell": 1}, "mean_difference": 0.0, "mean_absolute_difference_as_percent_of_the_mean_size": 3.0, "mean_absolute_difference_in_changes_between_members_as_percent_of_their_mean_size": 29.4}}}]}